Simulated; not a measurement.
{"formula": "Y3Ge", "space_group": "P4_2/n", "property": "Bader charges", "method": {"name": "r²SCAN, with Bader's analysis of the density", "program": "our DFT code", "known_error": "In our tests on over 100 crystals, our DFT code's and VASP's mean charges of an element differed by 0.01 e in the median, and by about 0.3 e at most, in perchlorates, where our DFT code's match a calculation with all the electrons."}, "notes": ["Sites are numbered by element in the order of the structure's list, and are given only where an element's atoms differ by 0.05 e or more.", "A Bader charge is not an oxidation state: in a salt it's usually smaller, and in an alloy it also counts how the atoms share the space.", "Our own script averages the atoms' charges, and gives any maximum of the density on a bond between two like atoms of a non-metal or metalloid to those atoms.", "Electrons between the atoms, as in an electride, count as an atom's unless the density has a maximum there.", "The remaining notes are on the crystal's structure and ground state.", "r²SCAN can give a metal moments that are too large, or that the real one lacks, and can choose the wrong order."], "values": {"mean_charges_e": {"Y": 0.84, "Ge": -2.51}, "charges_of_unlike_sites_e": {"Y1": 0.69, "Y2": 1.17, "Y3": 0.65}, "mean_basin_volumes_Å3": {"Y": 24.5, "Ge": 37.3}}, "structure": {"origin_choice": 2, "cell": {"a": 12.037, "c": 6.126}, "sites": [["Y", "8g", 0.0349, 0.5778, 0.2288], ["Y", "8g", 0.1126, 0.2155, 0.0226], ["Y", "8g", 0.1351, 0.6654, 0.7163], ["Ge", "8g", 0.0481, 0.2053, 0.5354]], "relaxed_in": "r²SCAN", "starting_structure": "a guess, made by putting other elements into another crystal's structure, and relaxing or resizing it with learned potentials"}, "ground_state": {"method": "r²SCAN", "program": "our DFT code", "energy_above_hull_meV_per_atom": 46, "magnetic_order": "antiferromagnetic"}, "run_times": {"this_property": ["Our DFT code, r²SCAN single point with Bader charges (64 atoms, 48 k-points, spin-polarised): 7.2 min on 16 vCPUs (Intel Xeon)."]}}